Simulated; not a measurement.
{"material": "Pmmm KAuO₂(010) on Cmcm BaPdS₂(110)", "family": "junctions of semiconductors and insulators", "design": {"substrate": "BaPdS2", "film": "KAuO2", "fit": 1}, "method": "One abrupt interface between two stoichiometric slabs in vacuum, at 0 K, with the film strained to the substrate. Indices are on the axes of each space group's standard setting. Each crystal was relaxed beforehand in r²SCAN+rVV10 in VASP. The learned potential PET-MAD ranked its faces and endings, and with D3 chose the arrangement, and but for magnetic metals and some other magnets set the film's thinning and inner displacements and each slab's far face, which DFT holds as they are. r²SCAN+rVV10 in our DFT code (PAW, 480 eV, dipole correction) relaxed up to 6 Å on each side of the interface, and the same atoms of each slab alone, for up to three pairs of endings. The values are those of the pair with the highest work of separation less the cost of its two cuts, which is the potential's less what the bare slabs gain in DFT. Band edges are those of the unstrained bulk crystals in HSE06, plus any spin–orbit shift from r²SCAN in VASP, lined up by the atoms' potentials in each slab's middle, and followed to the interface along any field there.", "check_against_measurements": {"summary": "The valence offsets were compared with published measurements on 103 pairs, whatever face was measured, and the conduction offsets on 40, many of them derived from measured gaps. They were 0.91 and 0.93 eV off (root mean square). Half of the valence offsets were within 0.38 eV, but 19 missed by over 1 eV, and the worst by 3.9 eV. Sorted afterwards, those with a face that is said to be made neutral by a partly filled plane, or with a warning of a field, did no better than predicting no change, and those with a gap of over 6 eV were about 1.2 eV off. The work and the dipole are unchecked. About a fifth of the library was added after this comparison: most of its magnets, ordered alloys and semimetals, every crystal of over 24 atoms, and those with Pr, Nd or a noble gas.", "properties": {"valence offset": {"bar": "missed, with a mean error in a change of 0.92 eV, against a bar of 0.35 and 1.76 for predicting no change", "least_change_taken_as_resolved": "0.95 eV"}, "conduction offset": {"bar": "missed, with a mean error in a change of 0.70 eV, against a bar of 0.35 and 1.42 for predicting no change", "least_change_taken_as_resolved": "0.95 eV"}}}, "warnings": ["Nothing tests how far the two crystals would react in time, or whether this interface could be grown. Other faces, endings or oxygen contents can give very different values."], "caution": "Some of these results are doubtful; see the notes after them.", "substrate": {"formula": "BaPdS2", "space_group": "Cmcm", "lattice_lengths_A": [6.777, 10.667, 5.605], "face": "(110)", "cells_in_the_ending": 1, "outer_planes_before_relaxing": "BaS, S at 1.2 Å, Pd₂ at 2.0 Å, S at 2.8 Å", "on_the_relaxed_bare_face": "each element's outermost atom lies at a depth of 0.0 Å for S, 0.2 Å for Ba and 1.9 Å for Pd", "hse06_gap_eV": 1.2, "r2scan_rvv10_gap_without_spin_orbit_coupling_eV": 0.33, "spin_orbit_coupling_included": true, "bare_ionisation_energy_eV": 4.14, "bare_electron_affinity_eV": 2.94}, "film": {"formula": "KAuO2", "space_group": "Pmmm", "lattice_lengths_A": [3.025, 3.519, 5.806], "face": "(010)", "cells_in_the_ending": 2, "outer_planes_before_relaxing": "K, Au₂O₄ at 1.8 Å", "on_the_relaxed_bare_face": "each element's outermost atom lies at a depth of 0.0 Å for K, 1.5 Å for Au and 1.5 Å for O", "note": "The lattice lengths are the unstrained crystal's, and the bare levels the strained film's.", "hse06_gap_eV": 2.9, "r2scan_rvv10_gap_without_spin_orbit_coupling_eV": 1.52, "spin_orbit_coupling_included": true, "bare_ionisation_energy_eV": 3.88, "bare_electron_affinity_eV": 0.98}, "fit": "2 cells of KAuO₂(010) on 1 of BaPdS₂(110), with [001] along [001], in 35.4 Å² and 88 atoms; the film is strained by +4.4% and −3.5% in the plane and +0.7% along its normal", "values": {"valence_offset_eV": -1.11, "conduction_offset_eV": 0.59, "work_of_separation_J_per_m2": 0.73, "shortest_distance_across_A": 3.01, "interface_dipole_eV": -1.37, "alignment": "straddling (type I), with the lower conduction edge in BaPdS₂ and the higher valence edge in BaPdS₂"}, "standard_errors": {}, "definitions": {"valence_offset_eV": "The film's valence edge less the substrate's.", "conduction_offset_eV": "The film's conduction edge less the substrate's.", "work_of_separation_J_per_m2": "The energy to part the interface into two relaxed slabs, with the film still strained.", "shortest_distance_across_A": "The shortest distance between an atom of the substrate and one of the film.", "interface_dipole_eV": "How far joining raises the film's levels against the substrate's, from where a common vacuum level puts them."}, "search": ["the learned potential PET-MAD, with D3's dispersion, relaxed 32 placings, and has a work of separation of 0.77 J/m² for this one", "BaPdS₂ ends, before relaxing and in one cell of its face, in BaS, S at 1.2 Å, Pd₂ at 2.0 Å, S at 2.8 Å", "KAuO₂(010) is made neutral by a partly filled outer plane, and ends, before relaxing and in 2 cells of its face, in K, Au₂O₄ at 1.8 Å"], "other_endings": [], "bonding": "shortest distance across 3.01 Å (O–Ba, the film's atom first); contacts within 1.17 times their covalent radii and 0.7 Å of both atoms' shortest: O–Ba 5.6 per nm² at 3.01 Å, K–S 8.5 per nm² at 3.16–3.31 Å, Au–Ba 5.6 per nm² at 3.24–3.59 Å, K–Pd 5.6 per nm² at 3.56 Å", "structure": {"cell_A": [[5.605, 0.0, 0.0], [0.0, 6.319, 0.0], [0.0, 0.0, 60.48]], "symbols": "Ba S S Pd Pd S S Ba Ba S S Pd Pd S S Ba Ba S S Pd Pd S S Ba Ba S S Pd Pd S S Ba K Au O O Au O O K K Au O O Au O O K K Au O O Au O O K K Au O O Au O O K K Au O O Au O O K K Au O O Au O O K K Au O O Au O O K", "substrate_atoms": 32, "positions_from_the_learned_potential_A": [[4.21, 1.13, 7.04], [4.2, 4.35, 6.83], [1.4, 6.27, 7.86], [2.8, 4.51, 8.71], [0.01, 4.5, 8.71], [4.21, 2.8, 9.58], [1.4, 4.59, 10.66], [1.4, 1.38, 10.76], [4.2, 4.12, 12.47], [4.2, 0.94, 12.56], [1.4, 2.68, 13.66], [2.8, 0.95, 14.47], [0.0, 0.95, 14.47], [4.2, 5.54, 15.27], [1.4, 0.96, 16.38], [1.4, 4.1, 16.47], [4.2, 0.49, 18.19], [4.2, 3.63, 18.28], [1.4, 5.36, 19.38], [2.8, 3.63, 20.19], [0.0, 3.63, 20.19], [4.2, 1.9, 20.99], [1.4, 3.64, 22.1], [1.4, 0.46, 22.19], [4.21, 3.15, 23.93], [4.21, 6.27, 23.93], [1.4, 1.77, 25.09], [2.81, 0.02, 25.88], [5.6, 0.02, 25.88], [4.21, 4.59, 26.77], [1.41, 0.13, 27.73], [1.4, 3.34, 27.85], [4.21, 4.47, 53.65], [1.41, 4.47, 52.06], [0.13, 2.9, 52.11], [2.68, 2.9, 52.12], [1.41, 1.31, 52.13], [0.13, 6.04, 52.11], [2.68, 6.04, 52.12], [4.21, 4.46, 50.27], [4.21, 1.31, 50.42], [1.41, 4.46, 48.54], [0.13, 2.88, 48.54], [2.68, 2.88, 48.54], [1.4, 1.3, 48.54], [0.13, 6.04, 48.54], [2.68, 6.04, 48.54], [4.21, 4.46, 46.76], [4.21, 1.31, 46.76], [1.41, 4.46, 44.98], [0.13, 2.88, 44.99], [2.69, 2.89, 44.99], [1.41, 1.3, 44.98], [0.13, 6.04, 44.99], [2.69, 6.05, 44.99], [4.21, 4.46, 43.21], [4.21, 1.31, 43.21], [1.41, 4.46, 41.44], [0.13, 2.88, 41.44], [2.69, 2.89, 41.44], [1.41, 1.3, 41.44], [0.13, 6.04, 41.44], [2.69, 6.05, 41.44], [4.21, 4.46, 39.67], [4.21, 1.31, 39.67], [1.41, 4.46, 37.9], [0.13, 2.88, 37.9], [2.69, 2.89, 37.9], [1.41, 1.3, 37.9], [0.13, 6.04, 37.9], [2.69, 6.05, 37.9], [4.21, 4.46, 36.13], [4.21, 1.31, 36.13], [1.4, 4.47, 34.34], [0.12, 2.89, 34.3], [2.68, 2.89, 34.3], [1.4, 1.31, 34.34], [0.12, 6.05, 34.38], [2.69, 6.05, 34.37], [4.21, 4.44, 32.49], [4.21, 1.31, 32.62], [1.41, 4.52, 30.83], [0.16, 2.93, 30.52], [2.66, 2.93, 30.53], [1.41, 1.35, 30.83], [0.15, 6.09, 31.02], [2.67, 6.09, 31.02], [4.21, 0.68, 29.09]], "relaxed_positions_A": [[4.21, 1.13, 7.04], [4.2, 4.35, 6.83], [1.4, 6.27, 7.86], [2.8, 4.51, 8.71], [0.01, 4.5, 8.71], [4.21, 2.8, 9.58], [1.4, 4.59, 10.66], [1.4, 1.38, 10.76], [4.2, 4.12, 12.47], [4.2, 0.94, 12.56], [1.4, 2.68, 13.66], [2.8, 0.95, 14.47], [0.0, 0.95, 14.47], [4.2, 5.54, 15.27], [1.4, 0.96, 16.38], [1.4, 4.1, 16.47], [4.2, 0.49, 18.19], [4.2, 3.63, 18.28], [1.4, 5.36, 19.38], [2.8, 3.63, 20.19], [0.0, 3.63, 20.19], [4.2, 1.9, 20.99], [1.4, 3.64, 22.1], [1.4, 0.46, 22.19], [4.2, 3.16, 23.92], [4.21, 6.28, 23.97], [1.4, 1.73, 25.09], [2.81, 0.01, 25.89], [5.6, 0.01, 25.89], [4.21, 4.59, 26.78], [1.4, 0.1, 27.75], [1.4, 3.32, 27.84], [4.21, 4.48, 53.63], [1.41, 4.47, 52.04], [0.13, 2.9, 52.1], [2.68, 2.9, 52.1], [1.41, 1.32, 52.12], [0.13, 6.04, 52.1], [2.68, 6.04, 52.1], [4.21, 4.47, 50.25], [4.21, 1.32, 50.4], [1.4, 4.47, 48.52], [0.12, 2.89, 48.53], [2.68, 2.89, 48.53], [1.4, 1.31, 48.52], [0.12, 6.05, 48.52], [2.68, 6.05, 48.53], [4.21, 4.47, 46.74], [4.21, 1.31, 46.74], [1.41, 4.47, 44.97], [0.13, 2.89, 44.97], [2.69, 2.9, 44.97], [1.41, 1.31, 44.97], [0.13, 6.05, 44.97], [2.69, 6.06, 44.97], [4.21, 4.47, 43.2], [4.21, 1.31, 43.2], [1.41, 4.47, 41.42], [0.13, 2.89, 41.43], [2.69, 2.9, 41.43], [1.41, 1.31, 41.42], [0.13, 6.05, 41.43], [2.69, 6.06, 41.43], [4.21, 4.47, 39.65], [4.21, 1.31, 39.65], [1.41, 4.47, 37.88], [0.13, 2.89, 37.88], [2.69, 2.9, 37.88], [1.41, 1.31, 37.88], [0.13, 6.05, 37.88], [2.69, 6.06, 37.88], [4.21, 4.47, 36.11], [4.21, 1.31, 36.11], [1.41, 4.48, 34.33], [0.13, 2.9, 34.3], [2.68, 2.9, 34.3], [1.41, 1.31, 34.34], [0.13, 6.05, 34.38], [2.69, 6.05, 34.38], [4.21, 4.44, 32.48], [4.21, 1.32, 32.62], [1.41, 4.53, 30.84], [0.15, 2.94, 30.54], [2.66, 2.94, 30.54], [1.41, 1.36, 30.84], [0.15, 6.1, 31.05], [2.66, 6.1, 31.05], [4.21, 0.62, 29.11]], "largest_force_eV_per_A": 0.055}, "notes_on_the_results": {"warnings": ["KAuO₂'s bare levels, and so the dipole, are those of its partly filled plane, and may be far from a real surface's. So may the line-up, where the crystals hardly bond."]}, "run_times": ["structure search with the learned potential PET-MAD and D3 (88 atoms): 234 s on 16 vCPUs (AMD EPYC).", "r²SCAN+rVV10 potentials and edges of a bulk crystal in our DFT code, 2 runs (4 to 8 atoms): 5 to 9 s each on 16 vCPUs (AMD EPYC, Intel Xeon).", "HSE06 band edges of a bulk crystal in our DFT code, 2 runs (4 to 8 atoms): 8 to 12 s each on 16 vCPUs (AMD EPYC, Intel Xeon).", "r²SCAN+rVV10 relaxation of a slab in our DFT code, 3 runs (32 to 88 atoms): 62 to 815 s each on 16 vCPUs (Intel Xeon).", "r²SCAN+rVV10 single point of a slab in our DFT code, 3 runs (32 to 88 atoms): 26 to 145 s each on 16 vCPUs (Intel Xeon)."]}